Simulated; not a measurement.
{"property": "how strain changes a point defect's energies", "host": "wurtzite GaN", "formula": "GaN", "defect": "Ca on a site of Ga paired with an interstitial H", "symbol": "Ca_Ga–H_i", "method": "Plane-wave PAW DFT, in a supercell of 300 sites with one k-point at Γ, Gaussian smearing of 0.01 eV and no symmetry, at 0 K and without vibrations, dispersion or spin–orbit coupling. Each charge starts from its own lowest site, structure and spin, which a search of many sites, rebonded shapes and random moves had found in r²SCAN and HSE06, without strain and with an older build. HSE06 relaxed the atoms to 0.005 eV/Å without strain, and to 0.01 at each strain of the series. DD-r²SCAN, r²SCAN and HSEsol each moved the atoms again, without strain. Each method has its own lattice and elastic constants, and its cutoff's middle is 510 eV in HSE06, 570 eV in DD-r²SCAN, 570 eV in r²SCAN and 570 eV in HSEsol. DD-r²SCAN is a dielectric-dependent global hybrid on r²SCAN, whose 18.4% of exact exchange is the inverse of r²SCAN's optical permittivity. G₀W₀ gives only the slope of the host's gap, on r²SCAN's orbitals and lattice and among 6×6×2 k-points, and warned that its gap or screening isn't converged. Each relaxed cell was searched for lower electronic states, with an open shell's net spin held. A strained one starts from the unstrained structure and magnetic order, so another form may come lower under strain. Dipoles come from the stress less the perfect supercell's, averaged over the defect's own symmetry. Charged formation energies have Kumagai and Oba's correction, with r²SCAN's static permittivity and its slope in the strain. Their dipoles take the band edge's own slope, in place of the program's estimated offset.", "known_error": "Against measurements, and as a share of their mean size, HSE06 missed the volumes of 12 dopants in Si, Ge, GaAs and diamond by 20% on average, the pressure shifts of 16 levels in Si, Ge, GaAs and InP by 19%, and the traceless dipoles of 6 defects in Si and diamond by 26%, with every clear sign right. Most of those levels' shifts are largely the band's own. No other host was checked, and so no oxide or nitride.", "definitions": "Strain and stress are positive in tension. The conventional cell's a lies along x and its b in the plane of x and y, and tensors are listed as xx, yy, zz, yz, xz and xy. The elastic dipole is minus the formation energy's slope in the strain, with the atoms' chemical potentials fixed. The relaxation volume is that energy's slope in the pressure, where 1 Å³ is 6.24 meV/GPa. It's the crystal's change of volume at a fixed number of sites. An atom's listed neighbours are only its nearest, and may leave out bonds that are over about a tenth longer. A charged defect's values depend on where its electrons go, and have the Fermi level tied to the valence band's top unless they name the conduction band. Where a strain splits either edge, dipoles and slopes take its mean, while the series takes the highest valence state and the lowest conduction one. Under biaxial strain the crystal is a film on the named plane with a free face, and under uniaxial stress a bar along the named direction with free sides, both by linear elasticity. Slopes are for the printed orientation under each equivalent plane or direction. The series takes at each sign the one that lowers the energy most, as if the defect could turn. Each charge is oriented and turned by itself, so the difference of two charges' printed slopes needn't be a level's. The values hold only for the printed form and its copies under the host's symmetry. Any form on an unlike site or along an unlike bond (basal instead of along c, or the reverse) wasn't strained, though it can lie close in energy and have slopes of the other sign.", "notes": ["r²SCAN has no value for the charge +1, since a carrier spread over the supercell."], "host_crystal": {"space_group": "P6_3mc", "a_b_c_Å": {"HSE06": [3.185, 3.185, 5.178], "DD-r²SCAN": [3.171, 3.171, 5.157], "r²SCAN": [3.184, 3.184, 5.184], "HSEsol": [3.162, 3.162, 5.143]}, "volume_per_atom_Å3": {"HSE06": 11.37, "DD-r²SCAN": 11.23, "r²SCAN": 11.38, "HSEsol": 11.13}, "bulk_modulus_GPa": {"HSE06": 199, "DD-r²SCAN": 209, "r²SCAN": 196, "HSEsol": 210}, "elastic_constants_in_HSE06_GPa": {"C11": 368, "C12": 134, "C13": 96, "C33": 402, "C44": 101, "C66": 117}, "band_gap_eV": {"HSE06": 3.22, "DD-r²SCAN": 3.81, "r²SCAN": 2.37, "HSEsol": 3.33}, "gap_under_pressure_meV_per_GPa": {"HSE06": 38.6, "DD-r²SCAN": 37.6, "r²SCAN": 35.7, "HSEsol": 36.7, "G₀W₀": 46.2}, "dipole_to_add_per_unit_charge_for_the_conduction_band_in_HSE06_eV": [5.9, 5.9, 11.2, 0.0, 0.0, 0.0]}, "states": [{"charge": 1, "net_spin_μB": 1, "structure_in_HSE06": {"point_group_within_0.04_Å": "1", "in_words": "One Ca has 4 N at 2.20 to 2.28 Å and 2 Ga at 3.15 to 3.17 Å, and lies 0.20 Å from a site of Ga, which in the perfect crystal has 4 neighbours at a mean 1.95 Å. One H lies between the sites, with 1 N at 1.02 Å. The host's other largest moves are N by 0.47 Å and N by 0.38 Å. The largest moments, in μB, are 0.65 on N.", "nearest_atoms_Å": ["H 1.38 -0.76 -0.48", "Ca -1.38 0.76 0.47", "N 0.54 -0.28 -0.16", "Ga 0.18 -0.07 -2.13", "N -1.43 2.89 -0.06", "N -1.43 0.85 2.71", "N -3.34 -0.24 -0.12", "Ga -1.44 2.78 -1.97"]}, "Bader_charges_and_volumes_in_HSE06": "Ca +1.50 e and 11.7 Å³; H +0.37 e and 2.1 Å³; the perfect host's Ga +1.69 e and 9.1 Å³; the perfect host's N -1.69 e and 13.7 Å³", "elastic_dipole_eV": {"HSE06": [18.6, 19.2, 14.1, 0.0, 0.5, 0.1], "DD-r²SCAN": [19.6, 20.0, 14.5, 0.0, 0.5, 0.1], "HSEsol": [19.0, 19.4, 14.0, 0.0, 0.5, 0.0]}, "relaxation_volume_Å3": {"HSE06": 13.9, "DD-r²SCAN": 13.9, "HSEsol": 13.3}, "relaxation_volume_with_the_Fermi_level_at_the_conduction_band_Å3": {"HSE06": 20.1, "DD-r²SCAN": 19.9, "HSEsol": 19.2}, "slopes_of_the_formation_energy": {"meV_per_%_of_biaxial_strain": {"(0 0 1)": {"HSE06": -310, "DD-r²SCAN": -326, "HSEsol": -314}}, "meV_per_%_of_strain_under_uniaxial_stress": {"[1 0 0]": {"HSE06": -101, "DD-r²SCAN": -107, "HSEsol": -102}, "[1 1 0]": {"HSE06": -109, "DD-r²SCAN": -112, "HSEsol": -107}, "[0 1 0]": {"HSE06": -106, "DD-r²SCAN": -110, "HSEsol": -107}}}}, {"charge": 0, "net_spin_μB": 0, "structure_in_HSE06": {"point_group_within_0.1_Å": "m", "in_words": "One Ca has 4 N at 2.21 to 2.28 Å and 4 Ga at 3.16 to 3.21 Å, and lies 0.18 Å from a site of Ga, which in the perfect crystal has 4 neighbours at a mean 1.95 Å. One H lies between the sites, with 1 N at 1.02 Å. One N has 1 H at 1.02 Å, 3 Ga at 2.00 to 2.01 Å and 1 Ca at 2.28 Å, and lies 0.50 Å from a site of N, which in the perfect crystal has 4 neighbours at a mean 1.95 Å.", "nearest_atoms_Å": ["N 0.35 -0.20 -0.13", "H 1.18 -0.68 -0.44", "Ca -1.53 0.88 0.57", "Ga -0.06 -1.96 0.74", "Ga 1.67 1.03 0.74", "Ga -0.05 0.03 -2.08", "N -1.64 3.01 -0.03", "N -3.43 -0.08 -0.03", "N -1.64 0.95 2.81", "Ga -1.66 2.86 -1.92", "Ga -3.30 0.00 -1.92"]}, "Bader_charges_and_volumes_in_HSE06": "Ca +1.48 e and 11.6 Å³; H +0.36 e and 2.1 Å³; N -1.58 e and 12.8 Å³", "elastic_dipole_eV": {"HSE06": [16.8, 17.4, 14.2, -0.1, 0.1, 0.5], "DD-r²SCAN": [17.7, 18.2, 14.7, 0.0, 0.1, 0.4], "r²SCAN": [16.8, 17.3, 14.0, -0.1, 0.1, 0.4], "HSEsol": [17.2, 17.7, 14.3, 0.0, 0.0, 0.4]}, "relaxation_volume_Å3": {"HSE06": 13.0, "DD-r²SCAN": 12.9, "r²SCAN": 13.1, "HSEsol": 12.5}, "slopes_of_the_formation_energy": {"meV_per_%_of_biaxial_strain": {"(0 0 1)": {"HSE06": -275, "DD-r²SCAN": -288, "r²SCAN": -275, "HSEsol": -278}}, "meV_per_%_of_strain_under_uniaxial_stress": {"[1 0 0], [0 1 0]": {"HSE06": -89, "DD-r²SCAN": -94, "r²SCAN": -90, "HSEsol": -90}, "[1 1 0]": {"HSE06": -101, "DD-r²SCAN": -103, "r²SCAN": -99, "HSEsol": -99}}}}], "levels": [{"transition": "(+1/0)", "above_the_valence_band_eV": {"HSE06": 0.06, "DD-r²SCAN": 0.33, "HSEsol": 0.0}, "growth_of_its_distance_from_the_valence_band_meV_per_GPa": {"HSE06": -6, "DD-r²SCAN": -6, "HSEsol": -5}, "growth_of_its_distance_from_the_conduction_band_meV_per_GPa": {"HSE06": 44, "DD-r²SCAN": 43, "HSEsol": 42}}], "agreement_of_the_methods": "Each of the defect's volumes and slopes has 3 to 4 methods. Of the 12 that aren't close to zero, they agree on every sign, and their range is a median 5% of the largest size. They agree on the order of the charges' volumes.", "series_in_HSE06": {"hydrostatic_pressure": {"volume_change_%": [-1.5, 0.0, 1.5], "pressure_GPa": [3.09, 0.0, -2.88], "band_gap_eV": [3.341, 3.225, 3.11], "charge_+1": {"change_in_formation_energy_meV": [260, 0, -256], "the_same_at_the_conduction_band_meV": [376, 0, -371], "mean_distance_from_Ca_to_its_4_nearest_N_Å": [2.234, 2.246, 2.259], "mean_distance_from_H_to_its_1_nearest_N_Å": [1.017, 1.018, 1.018]}, "charge_0": {"change_in_formation_energy_meV": [244, 0, -240], "mean_distance_from_Ca_to_its_4_nearest_N_Å": [2.224, 2.236, 2.248], "mean_distance_from_H_to_its_1_nearest_N_Å": [1.015, 1.016, 1.017]}, "(+1/0)_above_the_valence_band_eV": [0.042, 0.058, 0.073]}, "biaxial_strain_on_(0 0 1)": {"strain_%": [-2.0, -1.0, 0.0, 1.0, 2.0], "stress_GPa": [-9.77, -4.71, 0.0, 4.37, 8.4], "volume_change_per_unit_strain": 1.52, "band_gap_eV": [3.321, 3.282, 3.225, 3.094, 2.944], "rise_of_the_valence_top_beyond_its_mean_slope_meV": [15, 4, 0, 62, 137], "charge_+1": {"change_in_formation_energy_meV": [611, 308, 0, -252, -499], "the_same_at_the_conduction_band_meV": [707, 365, 0, -383, -780], "mean_distance_from_Ca_to_its_4_nearest_N_Å": [2.216, 2.231, 2.246, 2.263, 2.279], "mean_distance_from_H_to_its_1_nearest_N_Å": [1.016, 1.017, 1.018, 1.018, 1.019]}, "charge_0": {"change_in_formation_energy_meV": [534, 271, 0, -277, -558], "mean_distance_from_Ca_to_its_4_nearest_N_Å": [2.207, 2.222, 2.236, 2.251, 2.267], "mean_distance_from_H_to_its_1_nearest_N_Å": [1.014, 1.015, 1.016, 1.017, 1.018]}, "(+1/0)_above_the_valence_band_eV": [-0.019, 0.021, 0.058, 0.033, -0.001], "notes": ["At -2% and +2%, (+1/0) lies in the valence band, so the charge +1 isn't stable in the gap there, though the supercell holds it."]}, "uniaxial_stress_along_[1 0 0]_unless_another_is_named": {"strain_%": [-1.0, 0.0, 1.0], "stress_GPa": [-3.15, 0.0, 3.02], "volume_change_per_unit_strain": 0.52, "band_gap_eV": [3.206, 3.225, 3.166], "rise_of_the_valence_top_beyond_its_mean_slope_meV": [39, 0, 36], "charge_+1": {"direction": ["[1 0 0]", null, "[1 1 0]"], "change_in_formation_energy_meV": [135, 0, -79], "the_same_at_the_conduction_band_meV": [116, 0, -138], "mean_distance_from_Ca_to_its_4_nearest_N_Å": [2.24, 2.246, 2.251], "mean_distance_from_H_to_its_1_nearest_N_Å": [1.018, 1.018, 1.018]}, "charge_0": {"direction": ["[1 0 0]", null, "[1 1 0]"], "change_in_formation_energy_meV": [87, 0, -104], "mean_distance_from_Ca_to_its_4_nearest_N_Å": [2.231, 2.236, 2.24], "mean_distance_from_H_to_its_1_nearest_N_Å": [1.016, 1.016, 1.016]}, "(+1/0)_above_the_valence_band_eV": [0.009, 0.058, 0.033]}}, "run_times": ["HSE06 relaxation and search for lower states of the perfect supercell, in the DFT code (300 atoms): 44 s on one H100.", "HSE06 relaxation and search for lower states, in the DFT code, 2 runs (301 atoms): 50 to 60 s each on one H100.", "HSE06 relaxations and searches for lower states under strain of the perfect supercell, in the DFT code, 4 runs (300 atoms): 83 to 145 s each on one H200.", "HSE06 relaxations and searches for lower states under strain, in the DFT code, 2 runs (301 atoms): 329 to 366 s each on one H100.", "DD-r²SCAN relaxation and search for lower states of the perfect supercell, in the DFT code (300 atoms): 58 s on one H200.", "DD-r²SCAN relaxation and search for lower states, in the DFT code, 2 runs (301 atoms): 66 to 72 s each on one H100.", "r²SCAN relaxation and search for lower states of the perfect supercell, in the DFT code (300 atoms): 103 s on 32 vCPUs (AMD EPYC).", "r²SCAN relaxation and search for lower states, in the DFT code, 2 runs (301 atoms): 136 to 341 s each on 32 vCPUs (AMD EPYC 9755).", "HSEsol relaxation and search for lower states of the perfect supercell, in the DFT code (300 atoms): 53 s on one H200.", "HSEsol relaxation and search for lower states, in the DFT code, 2 runs (301 atoms): 63 to 74 s each on one H100."]}